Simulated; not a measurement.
{"material": "P2/c LuTaO₄(010) on P-3m1 GeSb₄Te₇(0001)", "family": "junctions of semiconductors and insulators", "design": {"substrate": "GeSb4Te7", "film": "LuTaO4", "fit": 1}, "method": "Our DFT code. r²SCAN+rVV10 with PAW at 480 eV and a dipole correction, on two stoichiometric slabs that meet at one interface, in vacuum. A metal's slab is about 12 Å thick, and another's about 18 to 22 Å, or less in the densest crystals. The learned potential PET-MAD, with D3, thins the strained film, relaxes each slab's far face, and searches the placings of a few stored endings. It moves a magnetic metal, and some other magnets, only as a whole, and those thin as a usual metal does. For up to three pairs of endings, DFT then relaxes up to 6 Å on each side of the interface, with the rest of the film rigid, and the same atoms of each slab alone. The values are those of the pair with the highest work of separation less the cost of its two cuts, which is the potential's less what the bare slabs gain in DFT. Band edges are the unstrained bulk crystals' in HSE06, plus spin–orbit shifts from r²SCAN in VASP where an element is as heavy as Cu (in a magnet, only with Se, Br, Te or I). They are lined up by the atoms' potentials in each slab's middle, and followed to the interface along any field there. Where a metal's carriers enter r²SCAN's own bands, they are read just behind the relaxed atoms. The crystals were relaxed once beforehand in VASP's r²SCAN+rVV10, and PET-MAD ranked their faces.", "check_against_measurements": {"summary": "The valence offsets were compared with published measurements on 103 pairs, whatever face was measured, and the conduction offsets on 40, many of them derived from measured gaps. They were 0.91 and 0.93 eV off (root mean square). Half of the valence offsets were within 0.38 eV, but 19 missed by over 1 eV, and the worst by 3.9 eV. Sorted afterwards, those with a face that is said to be made neutral by a partly filled plane, or with a warning of a field, did no better than predicting no change, and those with a gap of over 6 eV were about 1.2 eV off. The work and the dipole are unchecked. About a fifth of the library was added after this comparison: most of its magnets, ordered alloys and semimetals, every crystal of over 24 atoms, and those with Pr, Nd or a noble gas.", "properties": {"valence offset": {"bar": "missed, with a mean error in a change of 0.92 eV, against a bar of 0.35 and 1.76 for predicting no change", "least_change_taken_as_resolved": "0.95 eV"}, "conduction offset": {"bar": "missed, with a mean error in a change of 0.70 eV, against a bar of 0.35 and 1.42 for predicting no change", "least_change_taken_as_resolved": "0.95 eV"}}}, "known_limit": "Where our DFT code holds a lanthanide's 4f shell in the core, it uses pslibrary's PAW files with an added f projector. That projector was set by agreement with VASP, so a repeat in VASP isn't wholly independent.", "no_result": "The band edges of bulk GeSb₄Te₇ couldn't be calculated, so no DFT was run on the interface. The electrons did not reach self-consistency.", "run_times": ["r²SCAN+rVV10 potentials and edges of a bulk crystal in our DFT code (12 atoms): 17 s on 16 vCPUs (AMD EPYC).", "HSE06 band edges of a bulk crystal in our DFT code (12 atoms): 36 s on 16 vCPUs (AMD EPYC).", "r²SCAN+rVV10 potentials and edges of a bulk crystal in our DFT code (12 atoms): 5 s on 16 vCPUs (AMD EPYC).", "HSE06 band edges of a bulk crystal in our DFT code (12 atoms): 39 s on 16 vCPUs (AMD EPYC).", "structure search with the learned potential PET-MAD and D3 (204 atoms): 488 s on 16 vCPUs (AMD EPYC)."]}